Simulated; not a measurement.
{"series": "On fluorinated rutile SnO₂(110), with 9.3 F per nm², one Sn atom takes one py after another", "what_changes": "their number", "about": "These values are gathered from the members' own records, and the series may have further members that aren't given here. A pair of members is compared in the methods that have both. The methods disagree on it if two put it in opposite orders, each by more than any stated margin, and it's otherwise too close to tell if one is within that margin. Signs are counted likewise. A percentage is null where the mean size is within the margin. Agreement between methods doesn't show that they're right.", "quantities": [{"quantity": "the energy of the whole removal from this site, in eV", "methods_and_checks": ["A model of a step in thermal atomic layer etching. Materials and reagents are varied systematically, so this pair needn't be a known or workable etch. Each value is the energy of its equation's right side less the left, so a large positive one is a very unfavourable step. What isn't in square brackets is a gas. Each gas is the one written molecule, though some would condense or form dimers, as those of Al and Ga do strongly. Plane-wave PAW DFT, with no zero-point terms. Learned potentials proposed the structures, r²SCAN+rVV10 converged them, and any other method is a single point on those. RPBE has no dispersion term, so can put a state that dispersion binds, as it does a large adsorbed molecule, far too high. This sort of step hasn't been checked against measurements on surfaces. With two or more ligands on the atom, one search alone can miss a far lower form. "], "members": [{"member": "1", "note": "[surface] + pyridine → [vacancy] + SnF₄(py). Its own record lists a doubt.", "r²SCAN+rVV10": 4.5, "HSE06-D3(BJ)": 4.41, "rev-vdW-DF2": 3.41, "RPBE": 1.79, "ωB97M-V": 4.62}, {"member": "2", "note": "[surface] + 2 pyridine → [vacancy] + SnF₄(py)₂. Its own record lists a doubt.", "r²SCAN+rVV10": 3.19, "HSE06-D3(BJ)": 3.21, "rev-vdW-DF2": 2.26, "RPBE": 1.09, "ωB97M-V": 3.36}], "agreement": {"margin": 0.03, "all methods but RPBE": {"on_each_member's_sign": {"agree": 2, "disagree": 0}, "on_each_pair's_order": {"agree": 1, "disagree": 0}}, "all methods": {"on_each_member's_sign": {"agree": 2, "disagree": 0}, "on_each_pair's_order": {"agree": 1, "disagree": 0}}, "HSE06-D3(BJ) against r²SCAN+rVV10": {"on_each_member's_sign": {"agree": 2, "disagree": 0}, "on_each_pair's_order": {"agree": 1, "disagree": 0}, "mean_difference": -0.035, "mean_absolute_difference_as_percent_of_the_mean_size": 1.4, "mean_absolute_difference_in_changes_between_members_as_percent_of_their_mean_size": 8.4}, "rev-vdW-DF2 against r²SCAN+rVV10": {"on_each_member's_sign": {"agree": 2, "disagree": 0}, "on_each_pair's_order": {"agree": 1, "disagree": 0}, "mean_difference": -1.01, "mean_absolute_difference_as_percent_of_the_mean_size": 26.3, "mean_absolute_difference_in_changes_between_members_as_percent_of_their_mean_size": 12.2}, "ωB97M-V against r²SCAN+rVV10": {"on_each_member's_sign": {"agree": 2, "disagree": 0}, "on_each_pair's_order": {"agree": 1, "disagree": 0}, "mean_difference": 0.145, "mean_absolute_difference_as_percent_of_the_mean_size": 3.8, "mean_absolute_difference_in_changes_between_members_as_percent_of_their_mean_size": 3.8}, "RPBE against r²SCAN+rVV10": {"on_each_member's_sign": {"agree": 2, "disagree": 0}, "on_each_pair's_order": {"agree": 1, "disagree": 0}, "mean_difference": -2.4, "mean_absolute_difference_as_percent_of_the_mean_size": 62.5, "mean_absolute_difference_in_changes_between_members_as_percent_of_their_mean_size": 46.6}}}]}